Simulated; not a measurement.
{"subject": "Diffusion of C along the Σ3 (111)[1-10] symmetric tilt boundary of Ta (bcc)", "series": ["Solutes and the host's own atoms diffusing along the Σ3 (111)[1-10] symmetric tilt boundary of Ta (bcc), in which the moving element changes", "Diffusion of C along grain boundaries of Ta (bcc), in which the boundary changes", "Diffusion of C along the Σ3 (111)[1-10] symmetric tilt boundary of metals, in which the host changes"], "method": "Plane-wave PAW r²SCAN, at a cutoff of 390 eV, with no spin–orbit coupling, zero-point energy, tunnelling or entropy. The periodic cell has 118 sites and one defect, 9.3 Å from its images. Its size is fixed, as are the atoms at its second boundary, 14.3 Å away. The perfect crystal's cell has 128 sites, and meshes that are about as dense. A learned potential proposed the defect's forms and the hops between them, some of several atoms at once, within about 4.5 Å of the boundary. An optimiser of ours then relaxed on r²SCAN's forces the forms that might be lowest, and the forms and saddles of the lowest routes, aiming at 0.03 eV/Å, on 6 k-points and with a Gaussian smearing of 0.25 eV. Those runs had no spin. Hops in which atoms pass from site to site in a ring round the cell were left out. Each relaxed hop was traced from end to end, in steps that move no atom by more than about 1 Å, so a short one may have no points but its ends and its top. No frequencies were calculated. Each energy is a single point on 30 k-points, with a search for lower electronic states, extrapolated from a smearing of 0.15 eV. There the program solves a few k-points and interpolates to the rest, and the search's trials take a coarser mesh. The other methods are such single points on r²SCAN's deciding structures, on 30 k-points, scaled to their own volume of Ta: PBEsol (390 eV, lengths × 0.9924) and RPBE (390 eV, lengths × 1.0104). Lengths, charges and moments are r²SCAN's. A route is a chain of hops that carries C on without end, at least partly along the named direction, and its migration barrier is its highest point over that defect's lowest form. Each activation energy counts from the lowest state in its own cell, so where the boundary binds the mover it can have a higher one than the crystal and still carry more. An activation energy adds the cost of forming that defect from the lowest state of C in the same cell, with the host's atoms taken from or given to the perfect crystal. C was made to travel only as an interstitial.", "known_errors": "In random cases without a gap, a second search, twice as hard and on another potential, changed the easiest direction's value by 0.03 eV on average (2% of the mean value), and by over 0.1 eV in 4 of 32, and the other direction's by 0.02 eV on average (1% of the mean value), and by over 0.1 eV in 3 of 32. In tests, mostly of metals' grain boundaries, a new search in a cell of about twice the area changed the easiest direction's value by 0.15 eV on average (8% of the mean value), and by over 0.1 eV in 7 of 12, and the other direction's by 0.13 eV on average (6% of the mean value), and by over 0.1 eV in 3 of 11. One ordered boundary or interface at 0 K isn't a real one, which is more disordered and has many routes.", "lab_check": "This sort missed its lab check, of activation energies in metals. Differences between guests in one metal were off by 0.41 eV, or 148% of their measured size. Differences between metals' self-diffusion were off by 0.50 eV, or 54% of their measured size. Most guests' measurements are of the triple product, which includes segregation, and were compared with the route's top over the guest in the perfect crystal. The median of three of our higher-energy boundaries stood for a polycrystal. Each was taken in its easiest direction, though a real polycrystal needs the harder ones too.", "clean_boundary": {"method": "r²SCAN", "crystal": "bcc", "sigma": 3, "disorientation_deg": 60.0, "energy_J_m2": 1.348, "excess_volume_A": 0.2, "work_of_separation_J_m2": 4.56, "roomiest_hole_radius_A": 2.12, "roomiest_hole_radius_in_the_bulk_A": 1.85, "repeat_in_coincidence_cells": 4, "found_by": "A search of 24,973 trials on interatomic potentials, ranked by the learned PET-MAD, varied the grains' slide, the boundary's number of atoms and its repeat, at the crystal's composition. r²SCAN relaxed the lowest candidates, and this is the lowest of those that ended soundly, or the simplest that ties with it."}, "in_the_perfect_crystal": [{"defect": "C on a site", "searched": {"PET-MAD": {"starts": 5, "forms": 1}, "r²SCAN": {"forms": 1}}, "forms": [{"form": "A", "C": {"neighbours_A": {"Ta": [2.14, 2.14, 2.14, 2.14, 2.18]}, "next_atom_beyond_those_A": 3.7, "Voronoi_volume_A3": 13.7, "from_the_nearest_Ta_site_A": 1.49, "Bader_charge_e": -1.83}, "over_the_lowest_form_eV": {"r²SCAN": 0.0}}], "lowest_form_over_the_lowest_state_of_C_here_eV": {"r²SCAN": 3.1, "PBEsol": 3.04, "RPBE": 2.84}}, {"defect": "C as an interstitial", "searched": {"PET-MAD": {"starts": 18, "forms": 1, "paths": 10}, "r²SCAN": {"forms": 1, "paths": 1}}, "forms": [{"form": "A", "C": {"neighbours_A": {"Ta": [2.05, 2.05, 2.22, 2.22, 2.22, 2.22]}, "next_atom_beyond_those_A": 3.7, "Voronoi_volume_A3": 10.1, "Bader_charge_e": -2.03}, "over_the_lowest_form_eV": {"r²SCAN": 0.0}}], "lowest_form_over_the_lowest_state_of_C_here_eV": {"r²SCAN": 0.0, "PBEsol": 0.0, "RPBE": 0.0}, "main_hops": [{"hop": 1, "between_forms": ["A", "A"], "atoms_that_move_A": [["C", 1.65]], "C_at_the_top": {"neighbours_A": {"Ta": [2.05, 2.05, 2.05, 2.05]}, "next_atom_beyond_those_A": 2.96, "Voronoi_volume_A3": 11.4, "Bader_charge_e": -1.79}, "top_over_its_two_ends_eV": {"r²SCAN": [1.58, 1.58]}, "top_over_the_lowest_form_eV": {"r²SCAN": 1.58}}], "lowest_route_in_any_direction": {"hops_in_a_repeat": 2, "repeat_A": 3.3, "highest_hop": 1, "migration_barrier_eV": {"r²SCAN": 1.58, "PBEsol": 1.61, "RPBE": 1.52}}}], "at_the_boundary": [{"defect": "C on a site", "searched": {"PET-MAD": {"starts": 27, "forms": 10}, "r²SCAN": {"forms": 3}}, "forms": [{"form": "A", "C": {"height_A": 2.87, "neighbours_A": {"Ta": [2.16, 2.17, 2.28, 2.28, 2.29, 2.39, 2.42]}, "next_atom_beyond_those_A": 3.71, "Voronoi_volume_A3": 10.8, "from_the_nearest_Ta_site_A": 1.21}, "host_atoms_well_off_their_sites": 6, "over_the_lowest_form_eV": {"r²SCAN": 0.0}}], "lowest_form_over_the_lowest_state_of_C_here_eV": {"r²SCAN": 0.52, "PBEsol": 0.41, "RPBE": 0.48}}, {"defect": "C as an interstitial", "searched": {"PET-MAD": {"starts": 81, "forms": 26, "paths": 404}, "r²SCAN": {"forms": 5, "paths": 5, "further_tops_looked_at": 2}}, "forms": [{"form": "A", "C": {"height_A": 4.16, "neighbours_A": {"Ta": [2.12, 2.14, 2.19, 2.19, 2.22, 2.22]}, "next_atom_beyond_those_A": 3.64, "Voronoi_volume_A3": 10.5}, "over_the_lowest_form_eV": {"r²SCAN": 0.0}}, {"form": "B", "C": {"height_A": 1.43, "neighbours_A": {"Ta": [2.11, 2.14, 2.15, 2.17, 2.2, 2.2]}, "next_atom_beyond_those_A": 3.59, "Voronoi_volume_A3": 10.3}, "over_the_lowest_form_eV": {"r²SCAN": 0.08}}, {"form": "C", "C": {"height_A": 1.39, "neighbours_A": {"Ta": [2.11, 2.12, 2.19, 2.21, 2.25, 2.31]}, "next_atom_beyond_those_A": 3.61, "Voronoi_volume_A3": 10.9}, "over_the_lowest_form_eV": {"r²SCAN": 0.45}}, {"form": "D", "C": {"height_A": 3.25, "neighbours_A": {"Ta": [2.06, 2.07, 2.2, 2.21, 2.25, 2.25]}, "next_atom_beyond_those_A": 3.57, "Voronoi_volume_A3": 10.3}, "over_the_lowest_form_eV": {"r²SCAN": 1.06}}, {"form": "E", "C": {"height_A": 2.02, "neighbours_A": {"Ta": [2.01, 2.04]}, "next_atom_beyond_those_A": 2.34, "Voronoi_volume_A3": 11.5}, "over_the_lowest_form_eV": {"r²SCAN": 2.17}}], "lowest_form_over_the_lowest_state_of_C_here_eV": {"r²SCAN": 0.0, "PBEsol": 0.0, "RPBE": 0.0}, "main_hops": [{"hop": 1, "between_forms": ["A", "A"], "atoms_that_move_A": [["C", 2.2]], "C_at_the_top": {"height_A": 4.42, "neighbours_A": {"Ta": [2.0, 2.08, 2.36]}, "next_atom_beyond_those_A": 2.7, "Voronoi_volume_A3": 12.9}, "top_over_its_two_ends_eV": {"r²SCAN": [1.96, 1.96]}, "top_over_the_lowest_form_eV": {"r²SCAN": 1.96}}, {"hop": 2, "between_forms": ["A", "D"], "atoms_that_move_A": [["C", 1.65]], "C_at_the_top": {"height_A": 3.59, "neighbours_A": {"Ta": [2.07, 2.08, 2.14, 2.16]}, "next_atom_beyond_those_A": 2.67, "Voronoi_volume_A3": 11.8}, "top_over_its_two_ends_eV": {"r²SCAN": [1.99, 0.93]}, "top_over_the_lowest_form_eV": {"r²SCAN": 1.99}}, {"hop": 3, "between_forms": ["E", "D"], "atoms_that_move_A": [["C", 1.26]], "C_at_the_top": {"height_A": 2.64, "neighbours_A": {"Ta": [2.03, 2.09, 2.21, 2.22, 2.29]}, "next_atom_beyond_those_A": 2.79, "Voronoi_volume_A3": 11.5}, "top_over_its_two_ends_eV": {"r²SCAN": [0.13, 1.25]}, "top_over_the_lowest_form_eV": {"r²SCAN": 2.31}}, {"hop": 4, "between_forms": ["C", "E"], "atoms_that_move_A": [["C", 1.28]], "C_at_the_top": {"height_A": 1.7, "neighbours_A": {"Ta": [2.01, 2.05, 2.24, 2.28, 2.33]}, "next_atom_beyond_those_A": 2.98, "Voronoi_volume_A3": 11.9}, "top_over_its_two_ends_eV": {"r²SCAN": [1.88, 0.16]}, "top_over_the_lowest_form_eV": {"r²SCAN": 2.33}}], "lowest_route_along_[1-10]": {"hops_in_a_repeat": 8, "repeat_A": {"[1-10]": 4.67, "[11-2]": 8.1}, "highest_hop": 4, "migration_barrier_eV": {"r²SCAN": 2.33, "PBEsol": 2.31, "RPBE": 2.19}}, "lowest_route_along_[11-2]": {"hops_in_a_repeat": 8, "repeat_A": {"[1-10]": 4.67, "[11-2]": 8.1}, "highest_hop": 4, "migration_barrier_eV": {"r²SCAN": 2.33, "PBEsol": 2.31, "RPBE": 2.19}}}], "result": {"in the perfect crystal": {"carried_in_r²SCAN_by": "C as an interstitial", "activation_energy_eV": {"r²SCAN": 1.58, "PBEsol": 1.61, "RPBE": 1.52}}, "along [1-10]": {"carried_in_r²SCAN_by": "C as an interstitial", "activation_energy_eV": {"r²SCAN": 2.33, "PBEsol": 2.31, "RPBE": 2.19}}, "along [11-2]": {"carried_in_r²SCAN_by": "C as an interstitial", "activation_energy_eV": {"r²SCAN": 2.33, "PBEsol": 2.31, "RPBE": 2.19}}, "segregation_energy_eV_negative_if_bound": {"r²SCAN": -0.81, "PBEsol": -0.85, "RPBE": -0.76}, "easiest_top_over_the_lowest_state_in_the_perfect_crystal_eV": {"r²SCAN": 1.52, "PBEsol": 1.46, "RPBE": 1.43}, "easiest_direction_less_the_perfect_crystal_eV": {"r²SCAN": 0.75, "PBEsol": 0.7, "RPBE": 0.68}, "agreement": "The methods agree on the sign. In r²SCAN, PBEsol and RPBE the activation energy is higher along the boundary. They span 0.07 eV, or 9% of the largest.", "with_the_segregation_energy_counted": {"about": "That difference plus the segregation energy is the change in the activation energy of the flux of C, while it's dilute and in equilibrium with the perfect crystal. A strongly bound one soon fills its sites, and then gains less.", "easiest_direction_less_the_perfect_crystal_eV": {"r²SCAN": -0.06, "PBEsol": -0.15, "RPBE": -0.08}, "agreement": "The methods agree on the sign. In r²SCAN, PBEsol and RPBE that flux has a lower activation energy along the boundary. They span 0.09 eV, or 60% of the largest."}, "log10_rates": {"about": "The common logarithm of (kT/h) exp(−E/kT), per second, with that activation energy as E. The prefactor is assumed, and entropies and correlation are left out, so it may be off by a few powers of ten.", "at_100_C": {"easiest direction": {"r²SCAN": -18.6, "PBEsol": -18.3, "RPBE": -16.7, "spread": 1.9}, "perfect crystal": {"r²SCAN": -8.4, "PBEsol": -8.9, "RPBE": -7.6, "spread": 1.3}}, "at_400_C": {"easiest direction": {"r²SCAN": -4.3, "PBEsol": -4.1, "RPBE": -3.2, "spread": 1.1}, "perfect crystal": {"r²SCAN": 1.3, "PBEsol": 1.1, "RPBE": 1.8, "spread": 0.7}}}}, "structures": {"of": "C as an interstitial, at the boundary, relaxed in r²SCAN", "cell_A": [[9.3474, 0.0, 0.0], [4.6737, 8.0951, 0.0], [0.0, 0.0, 28.5503]], "boundary_at_z_A": 14.28, "symbols": "Ta Ta Ta Ta Ta Ta Ta Ta Ta Ta Ta Ta Ta Ta Ta Ta Ta Ta Ta Ta Ta Ta Ta Ta Ta Ta Ta Ta Ta Ta Ta Ta Ta Ta Ta Ta Ta Ta Ta Ta Ta Ta Ta Ta Ta Ta Ta Ta Ta Ta Ta Ta Ta Ta Ta Ta Ta Ta Ta Ta Ta Ta Ta Ta Ta Ta Ta Ta Ta Ta Ta Ta Ta Ta Ta Ta Ta Ta Ta Ta Ta Ta Ta Ta Ta Ta Ta Ta Ta Ta Ta Ta Ta Ta Ta Ta Ta Ta Ta Ta Ta Ta Ta Ta Ta Ta Ta Ta Ta Ta Ta Ta Ta Ta Ta Ta Ta Ta C", "lowest_form_A": [[4.67, 2.7, 0.0], [2.17, 1.25, 0.0], [10.82, 6.25, 0.0], [4.67, 5.59, 0.0], [7.18, 1.25, 0.0], [7.87, 6.25, 0.0], [9.35, 3.69, 0.0], [0.0, 0.0, 1.42], [2.42, 4.0, 1.48], [4.67, 0.1, 1.48], [6.92, 4.0, 1.48], [2.42, 4.0, 27.08], [6.92, 4.0, 27.08], [4.67, 0.1, 27.08], [0.0, 0.0, 27.13], [6.9, 6.81, 2.46], [11.8, 6.8, 2.45], [9.36, 2.57, 2.45], [4.68, 2.69, 2.59], [9.35, 5.39, 2.67], [4.68, 5.35, 3.31], [6.99, 1.36, 3.29], [2.38, 1.36, 3.31], [0.01, -0.01, 4.26], [9.35, 8.05, 4.3], [11.66, 4.06, 4.3], [7.05, 4.07, 4.3], [9.37, 2.68, 5.22], [11.72, 6.74, 5.22], [6.99, 6.76, 5.26], [4.68, 2.69, 5.33], [9.35, 5.4, 6.07], [7.04, 1.33, 6.11], [2.36, 1.35, 6.19], [4.68, 5.37, 6.19], [2.34, 4.04, 7.14], [0.03, -0.02, 7.13], [7.03, 4.03, 7.14], [4.7, -0.01, 7.14], [7.03, 6.73, 8.12], [11.7, 6.68, 8.05], [9.41, 2.72, 8.06], [4.72, 2.67, 8.31], [9.33, 5.4, 8.94], [7.24, 1.22, 8.85], [2.32, 1.34, 9.05], [4.67, 5.41, 9.05], [2.33, 4.05, 10.0], [6.93, 3.95, 9.99], [4.72, 0.12, 9.99], [0.06, -0.03, 10.03], [11.64, 6.73, 10.95], [9.34, 2.74, 10.95], [7.03, 6.74, 11.01], [4.53, 2.78, 11.71], [9.31, 5.42, 11.7], [2.17, 1.29, 11.86], [4.64, 5.56, 11.86], [7.06, 1.32, 11.73], [11.51, 4.15, 12.85], [7.04, 4.13, 12.83], [9.29, 8.02, 12.83], [-0.05, 0.03, 12.88], [9.28, 5.43, 14.3], [11.79, 6.88, 14.3], [3.13, 1.88, 14.31], [9.28, 2.53, 14.3], [6.79, 6.87, 14.28], [6.08, 1.88, 14.27], [4.61, 4.44, 14.31], [-0.04, 0.02, 15.72], [11.54, 4.13, 15.78], [9.31, 8.02, 15.77], [7.05, 4.11, 15.77], [7.08, 1.31, 16.74], [2.19, 1.3, 16.75], [4.64, 5.55, 16.75], [9.31, 5.42, 16.9], [4.63, 2.72, 16.98], [9.31, 2.75, 17.61], [7.01, 6.75, 17.61], [11.62, 6.75, 17.61], [-0.03, 0.02, 18.57], [4.64, 0.06, 18.59], [6.94, 4.04, 18.59], [2.34, 4.04, 18.59], [4.64, 5.44, 19.53], [2.29, 1.35, 19.53], [7.01, 1.35, 19.53], [9.32, 5.41, 19.63], [4.65, 2.71, 20.35], [6.98, 6.76, 20.48], [11.66, 6.76, 20.48], [9.32, 2.72, 20.48], [2.31, 4.06, 21.42], [-0.02, 0.01, 21.42], [6.99, 4.06, 21.42], [4.65, 0.01, 21.42], [6.99, 1.36, 22.37], [2.32, 1.36, 22.37], [4.65, 5.4, 22.37], [9.33, 5.41, 22.5], [4.66, 2.71, 23.22], [6.97, 6.77, 23.32], [11.69, 6.77, 23.32], [9.33, 2.68, 23.32], [11.64, 4.07, 24.26], [7.03, 4.07, 24.26], [9.33, 8.06, 24.26], [-0.01, 0.01, 24.28], [2.36, 1.37, 25.24], [4.66, 5.36, 25.24], [6.97, 1.37, 25.24], [9.34, 5.4, 25.87], [4.67, 2.7, 25.96], [11.79, 6.81, 26.1], [9.34, 2.57, 26.1], [6.9, 6.81, 26.1], [5.77, 2.06, 10.12]], "top_of_the_easiest_route_A": [[4.67, 2.7, 0.0], [2.17, 1.25, 0.0], [10.82, 6.25, 0.0], [4.67, 5.59, 0.0], [7.18, 1.25, 0.0], [7.87, 6.25, 0.0], [9.35, 3.69, 0.0], [0.0, 0.0, 1.42], [2.42, 4.0, 1.48], [4.67, 0.1, 1.48], [6.92, 4.0, 1.48], [2.42, 4.0, 27.08], [6.92, 4.0, 27.08], [4.67, 0.1, 27.08], [0.0, 0.0, 27.13], [6.9, 6.81, 2.45], [11.79, 6.81, 2.45], [9.34, 2.57, 2.45], [4.66, 2.7, 2.59], [9.34, 5.4, 2.68], [4.66, 5.37, 3.3], [6.96, 1.37, 3.3], [2.36, 1.37, 3.31], [-0.02, 0.01, 4.27], [9.33, 8.06, 4.3], [11.63, 4.08, 4.29], [7.02, 4.08, 4.29], [9.32, 2.7, 5.23], [11.68, 6.77, 5.24], [6.96, 6.78, 5.24], [4.64, 2.72, 5.32], [9.32, 5.43, 6.06], [6.97, 1.37, 6.17], [2.31, 1.37, 6.17], [4.65, 5.41, 6.18], [2.3, 4.07, 7.11], [-0.03, 0.02, 7.12], [6.97, 4.08, 7.11], [4.64, 0.02, 7.16], [6.97, 6.78, 8.1], [11.65, 6.76, 8.07], [9.28, 2.75, 8.01], [4.63, 2.73, 8.19], [9.3, 5.44, 8.94], [6.96, 1.34, 9.0], [2.26, 1.38, 8.97], [4.63, 5.45, 9.03], [2.32, 4.05, 9.97], [6.88, 4.07, 9.95], [4.62, 0.08, 10.02], [-0.05, 0.02, 9.97], [11.64, 6.72, 10.92], [9.16, 2.83, 10.81], [7.03, 6.8, 11.03], [4.65, 2.72, 11.54], [9.32, 5.34, 11.72], [1.86, 1.51, 11.74], [4.68, 5.53, 11.84], [7.08, 1.32, 11.77], [11.6, 4.13, 12.85], [7.06, 4.1, 12.8], [9.72, 7.75, 12.95], [-0.12, -0.02, 12.9], [9.35, 5.27, 14.37], [11.99, 6.69, 14.5], [3.29, 1.75, 14.19], [9.34, 2.47, 14.23], [6.94, 6.79, 14.19], [6.22, 1.82, 14.3], [4.68, 4.33, 14.3], [0.1, -0.06, 15.72], [11.64, 4.0, 15.79], [9.46, 7.94, 15.8], [7.11, 4.05, 15.79], [7.19, 1.24, 16.74], [2.31, 1.23, 16.7], [4.7, 5.45, 16.77], [9.42, 5.36, 16.96], [4.71, 2.63, 16.98], [9.4, 2.68, 17.59], [7.1, 6.68, 17.6], [11.73, 6.69, 17.64], [0.06, -0.04, 18.57], [4.72, 0.0, 18.6], [7.02, 3.99, 18.6], [2.42, 3.98, 18.6], [4.72, 5.39, 19.55], [2.36, 1.3, 19.52], [7.09, 1.3, 19.53], [9.39, 5.36, 19.65], [4.71, 2.66, 20.35], [7.05, 6.72, 20.48], [11.73, 6.72, 20.49], [9.39, 2.66, 20.47], [2.37, 4.01, 21.43], [0.04, -0.02, 21.43], [7.05, 4.02, 21.42], [4.71, -0.02, 21.43], [7.04, 1.33, 22.38], [2.37, 1.32, 22.38], [4.71, 5.37, 22.38], [9.38, 5.38, 22.51], [4.7, 2.68, 23.22], [7.02, 6.74, 23.32], [11.73, 6.74, 23.32], [9.37, 2.65, 23.32], [11.67, 4.05, 24.26], [7.06, 4.05, 24.26], [9.37, 8.04, 24.26], [0.02, -0.01, 24.29], [2.38, 1.36, 25.25], [4.69, 5.35, 25.25], [7.0, 1.36, 25.24], [9.35, 5.39, 25.87], [4.69, 2.69, 25.96], [11.8, 6.8, 26.1], [9.36, 2.57, 26.1], [6.91, 6.8, 26.1], [3.09, 0.16, 12.57]]}, "run_times": ["search for forms and paths on the learned potential PET-MAD, 12 runs (118 to 129 atoms): 2 to 323 s each on 8 vCPUs (AMD EPYC, Intel Xeon).", "search for forms and paths on the learned potential PET-MAD (119 atoms): 3,126 s on 16 vCPUs (AMD EPYC).", "force constants on the learned potential PET-MAD, from which DFT's optimiser starts, 6 runs (118 to 119 atoms): 34 to 127 s each on 8 vCPUs (AMD EPYC, Intel Xeon).", "r²SCAN relaxations of forms, paths and saddles in the DFT code, 7 runs (118 to 119 atoms): 12 to 75 s each on one H100.", "r²SCAN single point, with a search for lower electronic states, in the DFT code, 15 runs (118 to 129 atoms): 45 to 69 s each on one H100.", "PBEsol stresses of the perfect crystal, for its lattice, in the DFT code (1 atoms): 38 s on 16 vCPUs (Intel Xeon).", "PBEsol single point, with a search for lower electronic states, in the DFT code, 9 runs (118 to 129 atoms): 17 to 35 s each on one H100.", "RPBE stresses of the perfect crystal, for its lattice, in the DFT code (1 atoms): 9 s on 16 vCPUs (Intel Xeon).", "RPBE single point, with a search for lower electronic states, in the DFT code, 9 runs (118 to 129 atoms): 17 to 36 s each on one H100.", "r²SCAN relaxations of forms, paths and saddles in the DFT code, 3 runs (128 to 129 atoms): 488 to 643 s each on 8 vCPUs (AMD EPYC 9755)."]}